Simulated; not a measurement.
{"property": "migration barrier, by several methods", "host": "NaH", "host_structure": "rock-salt", "defect": "vacancy of Na", "charge": -1, "unpaired_electrons": 0, "definition": "One hop of an atom of Na into the fully charged vacancy, over the shortest distance between two sites of that element (in r²SCAN's perfect crystal, 3.39 Å), counted from the lower of its two ends. It had one elastic band, and no other path or form was sought, so it needn't be the barrier to long-range diffusion. That charge needn't be the stable one.", "in_every_method": "The structures are r²SCAN's, in fixed supercells on the host's r²SCAN lattice, and the other methods' values are at those. A method shares the doubts of those that it builds on. There is no zero-point, thermal or spin–orbit term, and the two functionals have no added dispersion term. The supercells have no spin polarisation. A charged cell has a uniform background, and no correction, which would nearly cancel in a barrier.", "check_against_measurements": "The measured barriers were in cubic halides, LiH, MgO and SrTiO₃, and all but one were under 1 eV, so they say little of other oxides, nitrides or higher charges, whose errors may be several times as large.", "methods": [{"method": "r²SCAN", "program": "dft", "how": "Plane-wave PAW DFT at 520 eV, in 216 sites. The structures were relaxed with Γ alone, and the value is from single points with one mean-value k-point.", "known_error": "It missed 18 measured barriers of vacancies in simple salts and oxides by 0.10 eV on average (at worst 0.34 too low).", "barrier_eV": 0.48, "energies_of_the_band's_images_as_relaxed_eV": [0.0, 0.1, 0.36, 0.48, 0.36, 0.11, 0.0]}, {"method": "HSE06", "program": "dft", "how": "r²SCAN's value, plus the change from r²SCAN to HSE06 in self-consistent single points, in 64 sites at 520 eV with one mean-value k-point.", "known_error": "It missed 18 measured barriers of vacancies in simple salts and oxides by 0.12 eV on average (at worst 0.38 too low).", "barrier_eV": 0.46}, {"method": "RPA+ on r²SCAN's orbitals", "program": "dft", "how": "r²SCAN's value, plus the change from r²SCAN to exact exchange with random-phase correlation and a local short-range correction, evaluated once on r²SCAN's orbitals. That is for the whole cell of 64 sites at 500 eV, without the cores' correlation, at the one k-point (½, ½, 0).", "known_error": "It missed 18 measured barriers of vacancies in simple salts and oxides by 0.09 eV on average (at worst 0.33 too low). Another k-point moved its change by up to 0.24 eV in a test with a small gap, and by 0.03 or less in four others.", "barrier_eV": 0.48, "each_run_with_its_scf": ["2.3 minutes on 32 vCPUs, with 10 GiB", "2.4 minutes on 32 vCPUs, with 10 GiB"]}, {"method": "RPA+ on HSE06's orbitals", "program": "dft", "how": "HSE06's value, plus the change from HSE06 to exact exchange with random-phase correlation and a local short-range correction, evaluated once on HSE06's orbitals. That is for the whole cell of 64 sites at 500 eV, without the cores' correlation, at the one k-point (½, ½, 0).", "known_error": "It missed 18 measured barriers of vacancies in simple salts and oxides by 0.09 eV on average (at worst 0.34 too low). Other k-points moved its change by up to 0.05 eV in five hops in Si and Ge.", "barrier_eV": 0.48, "each_run_with_its_scf": ["3.4 minutes on 32 vCPUs, with 10 GiB", "2.9 minutes on 32 vCPUs, with 10 GiB"]}, {"method": "CCSD(T) embedded in RPA+", "program": "dft", "how": "The value in RPA+ on HSE06's orbitals, plus the change when coupled cluster with singles, doubles and perturbative triples replaces it for 56 electrons on and around 5 Na and 8 H, in the same cell and at the same k-point. It keeps about 8 to 11 virtual natural orbitals for each occupied one, with an MP2 correction for more. The rest of the crystal stays in RPA+.", "known_error": "It missed 18 measured barriers of vacancies in simple salts and oxides by 0.09 eV on average (at worst 0.34 too low). A larger region or more virtual orbitals moved it by up to 0.03 eV in five simple closed-shell hops.", "barrier_eV": 0.46, "each_run_with_its_scf_and_rpa": ["14.9 minutes on 32 vCPUs, with 28 GiB", "13.0 minutes on 32 vCPUs, with 28 GiB"]}], "warnings_in_those_runs": {"correlation_precision": "With these settings, the correlated method runs partly below double precision."}, "structures": {"about": "r²SCAN's places in the smaller cell, in Å, of the atoms near the change, at the minimum and then at the saddle, where like atoms are paired by nearness. A star marks CCSD(T)'s region.", "unit_cell_ang": [[4.794, 0.0, 0.0], [0.0, 4.794, 0.0], [0.0, 0.0, 4.794]], "supercell_ang": [[9.587, 0.0, 0.0], [0.0, 9.587, 0.0], [0.0, 0.0, 9.587]], "atoms": ["Na* 0.00 0.00 0.00 → 0.03 1.14 1.14", "H* 0.00 -0.24 2.34 → 0.00 -0.30 2.58", "H* 0.00 2.34 -0.24 → 0.00 2.58 -0.31", "H* 2.40 -0.06 -0.06 → 2.42 0.02 0.02", "H* -2.40 -0.06 -0.06 → -2.43 0.02 0.02", "H* 0.00 -0.09 -2.46 → 0.00 -0.06 -2.59", "H* 0.00 -2.46 -0.09 → 0.00 -2.59 -0.06", "H* 2.57 2.34 2.34 → 2.42 2.25 2.25", "H* -2.57 2.34 2.34 → -2.43 2.26 2.26", "Na* 2.33 0.00 2.34 → 2.45 -0.12 2.39", "Na* 2.33 2.34 0.00 → 2.45 2.39 -0.12", "Na* -2.34 0.00 2.34 → -2.44 -0.11 2.39", "Na* -2.34 2.34 0.00 → -2.44 2.39 -0.11"]}, "run_times": ["r²SCAN relaxation of the crystal, in the DFT code (8 atoms): 11 s on 16 vCPUs (AMD EPYC).", "r²SCAN relaxation, in the DFT code, 4 runs (63 to 215 atoms): 10 to 24 s each on 16 vCPUs (AMD EPYC).", "r²SCAN elastic band, in the DFT code, 2 runs (63 to 215 atoms): 23 to 70 s each on 32 vCPUs (AMD EPYC).", "r²SCAN single point, in the DFT code, 4 runs (63 to 215 atoms): 6 to 23 s each on 16 vCPUs (AMD EPYC).", "HSE06 single point, in the DFT code, 2 runs (63 atoms): 19 to 20 s each on 16 vCPUs (AMD EPYC).", "RPA+ single point on r²SCAN's orbitals, in the DFT code, 2 runs (63 atoms): 140 to 145 s each on 32 vCPUs (AMD EPYC).", "RPA+ single point on HSE06's orbitals, in the DFT code, 2 runs (63 atoms): 173 to 203 s each on 32 vCPUs (AMD EPYC).", "CCSD(T) within RPA+ single point on HSE06's orbitals, in the DFT code, 2 runs (63 atoms): 779 to 898 s each on 32 vCPUs (AMD EPYC)."]}